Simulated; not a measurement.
{"formula": "LaIrGa2Al4", "space_group": "P4/mmm", "property": "plasma frequency and Fermi velocity", "method": {"name": "r²SCAN", "program": "The DFT code and BoltzTraP2 26.3.1", "known_error": "In our tests on 28 metals, its plasma frequencies missed the measured ones by 13% in the median and were mostly too high, most of all in the magnets Fe and FeSn, at 1.7 and 2.6 times the measured."}, "notes": ["BoltzTraP2 interpolated the bands from 324 irreducible k-points. The sums over the Fermi surface are at 300 K, without spin–orbit coupling. The plasma frequency is Drude's, unscreened. All electrons are taken to have one mean free path λ, which isn't calculated. Correlations that make electrons heavier are left out."], "values": {"plasma_frequency_eV": 4.64, "rms_fermi_velocity_1e5_m_per_s": 7.24, "resistivity_times_mean_free_path_1e-16_ohm_m2": 17.1, "lowest_plasma_frequency_eV": 4.03, "highest_plasma_frequency_eV": 4.91, "resistivity_times_mean_free_path_along_best_axis_1e-16_ohm_m2": 15.2, "resistivity_times_mean_free_path_along_worst_axis_1e-16_ohm_m2": 22.9}, "structure": {"cell": {"a": 4.259, "c": 8.279}, "sites": [["La", "1a", 0, 0, 0], ["Ir", "1b", 0, 0, 0.5], ["Ga", "2h", 0.5, 0.5, 0.1472], ["Al", "4i", 0, 0.5, 0.3353]], "relaxed_in": "r²SCAN", "starting_structure": "a guess, made by putting other elements into another crystal's structure, and relaxing or resizing it with learned potentials"}, "ground_state": {"method": "r²SCAN", "program": "dft", "energy_above_hull_meV_per_atom": 0, "magnetic_order": "none"}, "notes_on_the_results": {"notes": ["The plasma frequency is 4.91 eV in the ab plane and 4.03 along c, with a root mean square of 4.64. On their own k-mesh, these sums have 0.29 states per eV and atom at the Fermi level.", "The resistivity times λ is 15.2 × 10⁻¹⁶ Ω m² in the ab plane and 22.9 along c, with a harmonic mean of 17.1."]}, "run_times": {"this_property": ["r²SCAN single point with band energies, 2 runs (8 atoms, 294 k-points): 11 s (bands at 60 k-points) and 17 s (bands at 140 k-points) on 4 vCPUs (AMD EPYC).", "r²SCAN single point with band energies, 3 runs (8 atoms, 294 k-points): from 6 s (bands at 324 k-points) to 15 s (bands at 320 k-points) on 16 vCPUs (AMD EPYC), summing to 32 s.", "BoltzTraP2, band interpolation and Boltzmann transport, 3 runs (8 atoms, 4 bands): from 5 s (60 irreducible k-points) to 9 s (324 irreducible k-points) on 4 vCPUs (AMD EPYC), summing to 21 s.", "Together these used 12 vCPU-minutes."]}}